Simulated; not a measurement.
{"step": "Mo(CH3)Cl* → Mo(CH3)* + Cl*", "face": "Mo(321)", "method": "r²SCAN+rVV10 single points in two plane-wave PAW programs, our DFT code and VASP 6.6.1 (at 600 eV, mostly on its GW or hard potentials, with real-space projectors and from a rough start in RPBE), on a saddle and the minima on its two sides, as rev-vdW-DF2 made them from a learned potential's path. They share the slab of 66 atoms, the k-mesh and the smearing. Both values are without spin, so that they can be compared. rev-vdW-DF2 found no moment at the saddle, though r²SCAN may have a lower, magnetic state. The minima needn't be the lowest states of the reactants and products, and a star marks what is adsorbed. This tests the programs, and says nothing of the functional's own error.", "bonded": {"before": "Mo to 6 Mo; C to 1 Mo; H to 1 Mo; Cl to 2 Mo", "top": "Mo to 6 Mo; C to 1 Mo; H to 1 Mo; Cl to 2 Mo", "after": "Mo to 6 Mo; C to 1 Mo; Cl to 2 Mo"}, "top_above_the_minimum_before_it_eV": {"our DFT code": 0.057, "VASP": 0.057, "difference": "0.000 eV, of values near zero"}, "top_above_the_minimum_after_it_eV": {"our DFT code": 0.06, "VASP": 0.059, "difference": "0.001 eV, of values near zero"}, "run_times": ["r²SCAN+rVV10 single point on a slab in our DFT code, with a search for lower electronic states, 3 runs (72 atoms): 146 to 235 s each on 16 vCPUs (AMD EPYC, Intel Xeon)."]}